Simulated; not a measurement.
{"series": "Adsorption of the radicals CH3, NH2, OH and F on amorphous HfO₂ with 6.7 F per nm²", "what_changes": "the element", "about": "These values are gathered from the members' own records, and the series may have further members that aren't given here. A pair of members is compared in the methods that have both. The methods disagree on it if two put it in opposite orders, each by more than any stated margin, and it's otherwise too close to tell if one is within that margin. Signs are counted likewise. A percentage is null where the mean size is within the margin. Agreement between methods doesn't show that they're right.", "quantities": [{"quantity": "adsorption energy, in eV", "methods_and_checks": ["Plane-wave PAW DFT, with one adsorbate in a periodic slab's cell. A learned potential proposed the poses, r²SCAN+rVV10 relaxed the best, and the other functionals took its lowest structure, which they relaxed again on metals and left as it was elsewhere, so another form may be lower in them. Each value is for the lowest structure found in which the adsorbate stays whole, counted from the clean slab and the free adsorbate, and is negative for binding. A member that reacted in every start, or in effect in its lowest structure, is missing. Reactions weren't searched for and no barrier was calculated, so a member with no remark on a lower product may be only metastable too. Members can also differ in their cell, as each one's coverage shows, and unlike surfaces in their slab's thickness and in how fully they're ended."], "members": [{"member": "NH2", "note": "0.8 per nm²; N bonded to the surface's Hf at 2.31 Å, with 1 Hf–F bond of the slab opened; counted from a metastable form of the clean slab; its class is unchecked against measurements", "r²SCAN+rVV10": -1.36, "rev-vdW-DF2": -1.23, "RPBE-D3": -1.15, "HSE06-D3": -1.31, "ωB97M-V": -1.29}, {"member": "OH", "note": "0.8 per nm²; O bonded to the surface's Hf at 2.15 Å, with 1 Hf–F bond of the slab opened, reaching below the outermost atoms; counted from a metastable form of the clean slab; its class is unchecked against measurements", "r²SCAN+rVV10": -1.82, "rev-vdW-DF2": -1.89, "RPBE-D3": -1.61, "HSE06-D3": -1.58, "ωB97M-V": -1.47}, {"member": "F", "note": "0.8 per nm²; F bonded to the surface's Hf at 1.93 Å, reaching below the outermost atoms; counted from a metastable form of the clean slab; its class is unchecked against measurements", "r²SCAN+rVV10": -2.91, "rev-vdW-DF2": -3.02, "RPBE-D3": -2.67, "HSE06-D3": -2.55, "ωB97M-V": -2.46}], "agreement": {"margin": 0.05, "all methods": {"on_each_member's_sign": {"agree": 3, "disagree": 0}, "on_each_pair's_order": {"agree": 3, "disagree": 0}}, "rev-vdW-DF2 against r²SCAN+rVV10": {"on_each_member's_sign": {"agree": 3, "disagree": 0}, "on_each_pair's_order": {"agree": 3, "disagree": 0}, "mean_difference": -0.0167, "mean_absolute_difference_as_percent_of_the_mean_size": 5.1, "mean_absolute_difference_in_changes_between_members_as_percent_of_their_mean_size": 15.5}, "RPBE-D3 against r²SCAN+rVV10": {"on_each_member's_sign": {"agree": 3, "disagree": 0}, "on_each_pair's_order": {"agree": 3, "disagree": 0}, "mean_difference": 0.22, "mean_absolute_difference_as_percent_of_the_mean_size": 10.8, "mean_absolute_difference_in_changes_between_members_as_percent_of_their_mean_size": 1.9}, "HSE06-D3 against r²SCAN+rVV10": {"on_each_member's_sign": {"agree": 3, "disagree": 0}, "on_each_pair's_order": {"agree": 3, "disagree": 0}, "mean_difference": 0.217, "mean_absolute_difference_as_percent_of_the_mean_size": 10.7, "mean_absolute_difference_in_changes_between_members_as_percent_of_their_mean_size": 20.0}, "ωB97M-V against r²SCAN+rVV10": {"on_each_member's_sign": {"agree": 3, "disagree": 0}, "on_each_pair's_order": {"agree": 3, "disagree": 0}, "mean_difference": 0.29, "mean_absolute_difference_as_percent_of_the_mean_size": 14.3, "mean_absolute_difference_in_changes_between_members_as_percent_of_their_mean_size": 24.5}}}]}